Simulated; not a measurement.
{"formula": "BaCaSc2F10", "space_group": "I4/mmm", "property": "elastic stiffness", "method": {"name": "r²SCAN, from the stresses under strains of about 1% with the atoms relaxed, at 0 K", "program": "dft", "known_error": "In our tests of r²SCAN on semiconductors and insulators without moments, the bulk modulus was typically 6% from the measured one (167 crystals), and the shear modulus 4%, mostly too high (57)."}, "notes": ["The constants are the independent ones, in Voigt's notation, with x along a and y in the plane of a and b.", "The first three moduli are a polycrystal's, as Hill's means of Reuss's and Voigt's bounds, and they give the sound speeds and the Debye temperature. The hydrostatic bulk modulus is a single crystal's, in the limit of zero pressure. The minimum conductivity is Cahill's estimate of what vibrations alone would carry in the same solid fully disordered, at high temperature, and isn't the crystal's.", "An elastically stable crystal can still have unstable vibrations.", "The remaining notes are on the crystal's structure and ground state.", "The gap of a halide in r²SCAN is typically 25 to 35% too narrow, by our tests."], "structure": {"cell": {"a": 7.8, "c": 11.408}, "sites": [["Ba", "4d", 0, 0.5, 0.25], ["Ca", "4e", 0, 0, 0.2576], ["Sc", "8h", 0.2615, 0.2615, 0], ["F", "8i", 0.3285, 0, 0], ["F", "16m", 0.1786, 0.1786, 0.1588], ["F", "16n", 0, 0.2319, 0.3943]], "relaxed_in": "r²SCAN", "starting_structure": "a guess, made by putting other elements into another crystal's structure, and relaxing or resizing it with learned potentials"}, "values": {"bulk_modulus_GPa": 107, "shear_modulus_GPa": 43.0, "young_modulus_GPa": 114, "poisson_ratio": 0.32, "elastically_stable": true, "elastic_constants_GPa": {"C11": 179, "C12": 65.6, "C13": 77.4, "C33": 164, "C44": 36.0, "C66": 45.5}, "density_g_per_cm3": 4.38, "hydrostatic_bulk_modulus_GPa": 107, "bulk_modulus_bounds_GPa": [107, 107], "shear_modulus_bounds_GPa": [42.4, 43.6], "universal_anisotropy_index": 0.14, "bulk_over_shear_modulus": 2.49, "young_moduli_along_x_y_z_GPa": [136, 136, 115], "linear_compressibilities_along_x_y_z_per_TPa": [3.09, 3.09, 3.18], "longitudinal_sound_speed_km_per_s": 6.12, "transverse_sound_speed_km_per_s": 3.13, "mean_sound_speed_km_per_s": 3.51, "debye_temperature_K": 452, "minimum_lattice_thermal_conductivity_W_per_m_K": 1.3}, "ground_state": {"method": "r²SCAN", "program": "dft", "energy_above_hull_meV_per_atom": 2, "magnetic_order": "none"}, "run_times": {"this_property": ["r²SCAN relaxation in a fixed cell for the elastic constants, 5 runs (28 atoms, 75 k-points): from 9 s (1 step) to 24 s (5 steps) on 16 vCPUs (AMD EPYC), summing to 88 s."]}}